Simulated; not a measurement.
{"title": "Ordered monolayers of R–COOH (R = octyl) on bare tetragonal W₂N(001), of the β-Mo₂N type, with an N-rich top layer", "method": "Plane-wave PAW DFT in VASP 6.6.1, at 0 K with no vibrations. rev-vdW-DF2 relaxed the structures, and r²SCAN+rVV10, optB88-vdW and BEEF-vdW are single points on those. The three vdW-DFs use VASP's recommended PAW datasets at 500 eV, and r²SCAN+rVV10 harder ones at 600 eV. The single points have real-space projectors, a dipole correction and on a metal a finer mesh of k-points than the relaxations. Smearing is Gaussian, of 0.15 eV on a metal and otherwise 0.03, and energies are extrapolated to none. At each density, rigid molecules with extended chains were packed from random starts, the learned potential PET-MAD-S with D3 relaxed and varied the best of those, and DFT relaxed the lowest few. The free molecule is the lowest of up to four conformers, with its chain extended. A second search on the potential began from the lowest arrangements of the heads and their protons that it had found with ethyl tails.", "known_errors": "This kind of calculation missed our marks against measured monolayers, each of which was compared at its measured density, or else at the one with the lowest energy per molecule. For 33 layers the change of work function was off by 0.5 to 0.6 eV (69 to 87%, by the functional), mostly too negative, which is about as poor as guessing one value. Only 8 of those were measured from a clean face, and there rev-vdW-DF2 was off by 0.4 eV (56%). The tilts of 22 were off by 23° (109%), mostly too large. The thicknesses of 13 were off by 18%, and the densities of 18 by 19%, both mostly too small. The energies are unchecked. A second, harder search of 55 random layers found a packing over 0.1 eV lower for 3 of them, by up to 0.3 eV (16%). It moved their changes of work function, which depend strongly on the packing, by about 0.14 eV (12%) on average, and by up to 1.6 eV. Finer k-points moved 16 layers' energies by at most 0.02 eV (0.3% on average). The layer is a perfect crystal with at most three molecules in its cell, on a flat face. So small a cell can space the heads unevenly, which overstates a layer's crowding. A real layer has disordered chains, domains and pinholes, and may rebuild the face, as thiolates do on Cu, Ag and Au by binding adatoms. The search started from the stated form of the head, with acidic protons free to move, so another form may be lower. No barrier to forming the layer, or to its falling apart, was calculated. The energies leave out the entropy that a gas loses on binding, and any solvent, so they don't by themselves say which density forms. ", "face": {"name": "bare tetragonal W₂N(001), of the β-Mo₂N type, with an N-rich top layer", "made": "The slab was cut from the bulk crystal, with 4 atomic layers. The lowest 2 are held at the bulk's places. A wide search with a learned potential then found this form, in which the second layer's N have moved up into the top one. In rev-vdW-DF2, in our DFT code and a larger cell, it's 2.9 eV per nm² lower than the relaxed cut. It keeps the lattice constants of r²SCAN+rVV10, and was relaxed again in each layer's own cell.", "caveat": "This ordered crystal is a model of the cubic phase, whose N atoms are disordered. In r²SCAN+rVV10 this slab can have weak magnetic moments, which may be an artefact of the functional. The values here are with no spin. A layer may bind the face as it was cut so much more strongly as to undo this form, which the search didn't try."}, "molecule": {"formula": "C₉H₁₈O₂", "smiles": "OC(=O)CCCCCCCC", "R": "octyl"}, "equation": "R–COOH → RCOO* + ½ H₂", "notation": "* marks what is on the face, and a negative energy is downhill from the clean face and the gas. A tilt is from the face's normal, and the thickness runs from the clean face's highest atom to each molecule's highest, both other than H, and is averaged over the cell's molecules. The change of work function is that of the vacuum level over the face, against that under the slab.", "layers": [{"molecules_per_nm²": 5.46, "area_per_molecule_Å²": 18.3, "molecules_in_the_cell": 1, "k_points": "10×10", "energy_of_the_equation_per_molecule_eV": {"rev-vdW-DF2": -3.16, "r²SCAN+rVV10": -3.46, "optB88-vdW": -3.53, "BEEF-vdW": -2.66}, "energy_per_area_in_rev-vdW-DF2_eV_per_nm²": -17.3, "change_of_work_function_eV": {"rev-vdW-DF2": -0.84, "r²SCAN+rVV10": -0.63, "optB88-vdW": -0.77, "BEEF-vdW": -0.68}, "work_function_of_the_clean_slab_eV": {"rev-vdW-DF2": 4.0, "r²SCAN+rVV10": 3.64, "optB88-vdW": 4.0, "BEEF-vdW": 3.95}, "tilt_of_each_tail_degrees": [23], "thickness_Å": 11.9, "gauche_bonds_within_the_cell's_tails": 0, "each_molecule's_bonds_to_the_face_Å": ["O–W 2.12, O–W 2.17"], "packings_relaxed_with_the_potential": 202, "DFT's_other_packings_above_it_eV_per_molecule": [0.0, 0.01]}, {"molecules_per_nm²": 3.64, "area_per_molecule_Å²": 27.5, "molecules_in_the_cell": 2, "k_points": "5×7", "energy_of_the_equation_per_molecule_eV": {"rev-vdW-DF2": -3.06, "r²SCAN+rVV10": -3.31, "optB88-vdW": -3.37, "BEEF-vdW": -2.74}, "energy_per_area_in_rev-vdW-DF2_eV_per_nm²": -11.1, "change_of_work_function_eV": {"rev-vdW-DF2": -0.81, "r²SCAN+rVV10": -0.67, "optB88-vdW": -0.77, "BEEF-vdW": -0.68}, "work_function_of_the_clean_slab_eV": {"rev-vdW-DF2": 4.01, "r²SCAN+rVV10": 3.65, "optB88-vdW": 4.02, "BEEF-vdW": 3.97}, "tilt_of_each_tail_degrees": [47, 46], "thickness_Å": 9.7, "gauche_bonds_within_the_cell's_tails": 0, "each_molecule's_bonds_to_the_face_Å": ["O–W 2.13, O–W 2.16", "O–W 2.11, O–W 2.16"], "packings_relaxed_with_the_potential": 239, "DFT's_other_packings_above_it_eV_per_molecule": [0.01, 0.05]}], "between_the_densities": {"molecules_per_nm²_with_the_lowest_energy_per_molecule": {"rev-vdW-DF2": 5.46, "r²SCAN+rVV10": 5.46, "optB88-vdW": 5.46, "BEEF-vdW": 3.64}, "one_density_is_within_0.05_eV_of_the_lowest_in_every_method": false, "energy_of_each_added_molecule_eV": {"from 3.64 to 5.46 per nm²": {"rev-vdW-DF2": -3.4, "r²SCAN+rVV10": -3.8, "optB88-vdW": -3.9, "BEEF-vdW": -2.5}}, "note": "An added molecule's energy is a small difference between two layers, which magnifies their errors several times."}, "structure_of_one_layer": {"molecules_per_nm²": 5.46, "cell_Å": [[3.026, -3.026, 0.0], [3.026, 3.026, 0.0], [0.0, 0.0, 36.0]], "atoms_Å": ["W 3.03 -0.00 1.00 held", "N 1.51 -1.51 1.14 held", "W 0.00 0.00 1.29 held", "W 1.51 1.51 2.96 held", "N 3.03 0.00 3.10 held", "W 1.51 -1.51 3.25 held", "W -0.01 -0.03 5.11", "W 3.01 0.05 5.16", "W 4.67 1.52 7.05", "W 4.41 -1.51 7.04", "N -0.01 -0.12 7.18", "N 3.02 0.14 7.25", "O 1.87 -1.59 9.15", "C 3.01 -1.79 9.73", "O 4.15 -1.62 9.19", "C 2.91 -2.40 11.10", "C 4.06 -2.21 12.08", "C 3.83 -3.03 13.35", "C 4.87 -2.85 14.45", "C 4.58 -3.69 15.69", "C 5.58 -3.51 16.83", "C 5.25 -4.37 18.05", "C 6.24 -4.20 19.21", "H 1.95 -2.08 11.55", "H 2.80 -3.48 10.87", "H 5.02 -2.50 11.60", "H 4.16 -1.14 12.35", "H 3.76 -4.10 13.08", "H 2.83 -2.77 13.76", "H 4.93 -1.78 14.73", "H 5.88 -3.12 14.05", "H 3.56 -3.44 16.06", "H 4.54 -4.76 15.40", "H 6.60 -3.76 16.47", "H 5.61 -2.45 17.12", "H 4.23 -4.12 18.40", "H 5.22 -5.43 17.75", "H 6.25 -3.16 19.58", "H 7.26 -4.45 18.90", "H 5.97 -4.85 20.06"]}, "run_times": ["rev-vdW-DF2 relaxation of a molecule in VASP, with the learned potential PET-MAD-S choosing the steps, 2 runs (29 atoms): 282 to 550 s each on 32 vCPUs (AMD EPYC, Intel Xeon).", "single points of a molecule in VASP, in rev-vdW-DF2, optB88-vdW, BEEF-vdW (29 atoms): 417 s on 32 vCPUs (AMD EPYC).", "single points of a molecule in VASP, in r²SCAN+rVV10 (29 atoms): 352 s on 32 vCPUs (AMD EPYC).", "rev-vdW-DF2 relaxation of a molecule in VASP, with the learned potential PET-MAD-S choosing the steps (2 atoms): 160 s on 8 vCPUs (AMD EPYC).", "single points of a molecule in VASP, in rev-vdW-DF2, optB88-vdW, BEEF-vdW (2 atoms): 206 s on 8 vCPUs (AMD EPYC).", "single points of a molecule in VASP, in r²SCAN+rVV10 (2 atoms): 183 s on 8 vCPUs (AMD EPYC).", "search over packings with the learned potential PET-MAD-S and D3, 6 runs (22 to 40 atoms): 144 to 405 s each on 16 vCPUs (AMD EPYC, Intel Xeon).", "rev-vdW-DF2 relaxation in VASP, with the learned potential PET-MAD-S choosing the steps, 7 runs (12 to 40 atoms): 579 to 3,452 s each on 16 vCPUs (AMD EPYC, Intel Xeon).", "single points in VASP, in rev-vdW-DF2, optB88-vdW, BEEF-vdW, 3 runs (12 to 40 atoms): 748 to 2,963 s each on 16 vCPUs (AMD EPYC, Intel Xeon).", "single points in VASP, in r²SCAN+rVV10, 4 runs (12 to 92 atoms): 1,068 to 5,590 s each on 32 vCPUs (AMD EPYC, Intel Xeon).", "single points in VASP, in rev-vdW-DF2, with spin (40 atoms): 488 s on 16 vCPUs (AMD EPYC).", "search over packings with the learned potential PET-MAD-S and D3, 6 runs (56 to 92 atoms): 395 to 1,213 s each on 32 vCPUs (AMD EPYC, Intel Xeon).", "rev-vdW-DF2 relaxation in VASP, with the learned potential PET-MAD-S choosing the steps, 3 runs (92 atoms): 3,054 to 3,482 s each on 32 vCPUs (AMD EPYC, Intel Xeon).", "single points in VASP, in rev-vdW-DF2, optB88-vdW, BEEF-vdW (92 atoms): 3,674 s on 32 vCPUs (Intel Xeon).", "single points in VASP, in rev-vdW-DF2, with spin (92 atoms): 4,038 s on 32 vCPUs (AMD EPYC)."]}